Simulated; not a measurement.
{"series": "On metals with an adatom, a metal atom takes 3 CO", "what_changes": "the surface", "about": "These values are gathered from the members' own records, and the series may have further members that aren't given here. A pair of members is compared in the methods that have both. The methods disagree on it if two put it in opposite orders, each by more than any stated margin, and it's otherwise too close to tell if one is within that margin. Signs are counted likewise. A percentage is null where the mean size is within the margin. Agreement between methods doesn't show that they're right.", "quantities": [{"quantity": "the energy to take up the last ligand, in eV", "methods_and_checks": ["A model of a step in thermal atomic layer etching. Materials and reagents are varied systematically, so this pair needn't be a known or workable etch. Each value is the energy of its equation's right side less the left, so a large positive one is a very unfavourable step. What isn't in square brackets is a gas. Each gas is the one written molecule, though some would condense or form dimers, as those of Al and Ga do strongly. Plane-wave PAW DFT, with no zero-point terms. Learned potentials proposed the structures, r²SCAN+rVV10 converged them, and any other method is a single point on those. RPBE has no dispersion term, so can put a state that dispersion binds, as it does a large adsorbed molecule, far too high. This sort of step hasn't been checked against measurements on surfaces."], "members": [{"member": "Co(0001) with an adatom", "note": "No reliable value was found."}, {"member": "Mo(110) with an adatom", "note": "[Mo with 2 CO] + CO → [Mo with 3 CO]. No carbonyl was checked against measurements, and these methods may all bind CO far too strongly. The hybrids bind two CO to gaseous CoCl₂, NiCl₂ and CuCl 24 to 59% more weakly than r²SCAN+rVV10 does. With 2 CO, a ligand lies over 0.3 Å nearer to a terrace atom than to the adatom, but still has a bond to both. The surface has reduced one CO or more, by their Bader charges. With 2 CO, a CO is bound side-on, by its O too. With 3 CO, a ligand lies over 0.3 Å nearer to a terrace atom than to the adatom, but still has a bond to both. With 3 CO, a CO is bound side-on, by its O too. By a learned potential, the surface with 3 CO on its Mo atom is metastable by about 0.3 eV.", "r²SCAN+rVV10": -2.16, "rev-vdW-DF2": -2.0, "RPBE": -1.38}, {"member": "Ni(111) with an adatom", "note": "[Ni with 2 CO] + CO → [Ni with 3 CO]. No carbonyl was checked against measurements, and these methods may all bind CO far too strongly. The hybrids bind two CO to gaseous CoCl₂, NiCl₂ and CuCl 24 to 59% more weakly than r²SCAN+rVV10 does. With 2 CO, a CO is bound side-on, by its O too. With 3 CO, a ligand is mainly bonded to a terrace atom. With 3 CO, a CO is bound side-on, by its O too. By a learned potential, the surface with 3 CO on its Ni atom is metastable by about 0.4 eV. Its own record lists a doubt.", "r²SCAN+rVV10": -1.76, "rev-vdW-DF2": -1.61, "RPBE": -0.97}, {"member": "Ru(0001) with an adatom", "note": "[Ru with 2 CO] + CO → [Ru with 3 CO]. No carbonyl was checked against measurements, and these methods may all bind CO far too strongly. The hybrids bind two CO to gaseous CoCl₂, NiCl₂ and CuCl 24 to 59% more weakly than r²SCAN+rVV10 does. With 2 CO, a ligand lies over 0.3 Å nearer to a terrace atom than to the adatom, but still has a bond to both. With 3 CO, a CO is bound side-on, by its O too. Its own record lists a doubt.", "r²SCAN+rVV10": -1.88, "rev-vdW-DF2": -1.76, "RPBE": -1.35}, {"member": "W(110) with an adatom", "note": "[W with 2 CO] + CO → [W with 3 CO]. No carbonyl was checked against measurements, and these methods may all bind CO far too strongly. The hybrids bind two CO to gaseous CoCl₂, NiCl₂ and CuCl 24 to 59% more weakly than r²SCAN+rVV10 does. With 2 CO, a ligand lies over 0.3 Å nearer to a terrace atom than to the adatom, but still has a bond to both. The surface has reduced one CO or more, by their Bader charges. With 2 CO, a CO is bound side-on, by its O too. With 3 CO, a ligand lies over 0.3 Å nearer to a terrace atom than to the adatom, but still has a bond to both. With 3 CO, a CO is bound side-on, by its O too. By a learned potential, the surface with 3 CO on its W atom is metastable by about 1.6 eV.", "r²SCAN+rVV10": -2.05, "rev-vdW-DF2": -1.91, "RPBE": -1.32}], "agreement": {"margin": 0.03, "rev-vdW-DF2 against r²SCAN+rVV10": {"on_each_member's_sign": {"agree": 4, "disagree": 0}, "on_each_pair's_order": {"agree": 6, "disagree": 0}, "mean_difference": 0.142, "mean_absolute_difference_as_percent_of_the_mean_size": 7.3, "mean_absolute_difference_in_changes_between_members_as_percent_of_their_mean_size": 9.5}, "RPBE against r²SCAN+rVV10": {"on_each_member's_sign": {"agree": 4, "disagree": 0}, "on_each_pair's_order": {"agree": 4, "disagree": 0, "too_close_to_tell": 2}, "mean_difference": 0.708, "mean_absolute_difference_as_percent_of_the_mean_size": 36.1, "mean_absolute_difference_in_changes_between_members_as_percent_of_their_mean_size": 60.6}}}, {"quantity": "the energy for the atom to leave with its ligands, in eV", "methods_and_checks": ["A model of a step in thermal atomic layer etching. Materials and reagents are varied systematically, so this pair needn't be a known or workable etch. Each value is the energy of its equation's right side less the left, so a large positive one is a very unfavourable step. What isn't in square brackets is a gas. Each gas is the one written molecule, though some would condense or form dimers, as those of Al and Ga do strongly. Plane-wave PAW DFT, with no zero-point terms. Learned potentials proposed the structures, r²SCAN+rVV10 converged them, and any other method is a single point on those. RPBE has no dispersion term, so can put a state that dispersion binds, as it does a large adsorbed molecule, far too high. This sort of step hasn't been checked against measurements on surfaces."], "members": [{"member": "Co(0001) with an adatom", "note": "No reliable value was found."}, {"member": "Mo(110) with an adatom", "note": "[Mo with 3 CO] → [flat surface] + Mo(CO)₃. No carbonyl was checked against measurements, and these methods may all bind CO far too strongly. The hybrids bind two CO to gaseous CoCl₂, NiCl₂ and CuCl 24 to 59% more weakly than r²SCAN+rVV10 does. With 3 CO, a ligand lies over 0.3 Å nearer to a terrace atom than to the adatom, but still has a bond to both. The surface has reduced one CO or more, by their Bader charges. With 3 CO, a CO is bound side-on, by its O too. By a learned potential, the surface with 3 CO on its Mo atom is metastable by about 0.3 eV.", "r²SCAN+rVV10": 6.96, "rev-vdW-DF2": 6.41, "RPBE": 4.29}, {"member": "Ni(111) with an adatom", "note": "[Ni with 3 CO] → [flat surface] + Ni(CO)₃. No carbonyl was checked against measurements, and these methods may all bind CO far too strongly. The hybrids bind two CO to gaseous CoCl₂, NiCl₂ and CuCl 24 to 59% more weakly than r²SCAN+rVV10 does. With 3 CO, a ligand is mainly bonded to a terrace atom. With 3 CO, a CO is bound side-on, by its O too. By a learned potential, the surface with 3 CO on its Ni atom is metastable by about 0.4 eV. Its own record lists a doubt.", "r²SCAN+rVV10": 3.23, "rev-vdW-DF2": 2.85, "RPBE": 1.01}, {"member": "Ru(0001) with an adatom", "note": "[Ru with 3 CO] → [flat surface] + Ru(CO)₃. No carbonyl was checked against measurements, and these methods may all bind CO far too strongly. The hybrids bind two CO to gaseous CoCl₂, NiCl₂ and CuCl 24 to 59% more weakly than r²SCAN+rVV10 does. With 3 CO, a CO is bound side-on, by its O too. Its own record lists a doubt.", "r²SCAN+rVV10": 4.2, "rev-vdW-DF2": 3.81, "RPBE": 2.41}, {"member": "W(110) with an adatom", "note": "[W with 3 CO] → [flat surface] + W(CO)₃. No carbonyl was checked against measurements, and these methods may all bind CO far too strongly. The hybrids bind two CO to gaseous CoCl₂, NiCl₂ and CuCl 24 to 59% more weakly than r²SCAN+rVV10 does. With 3 CO, a ligand lies over 0.3 Å nearer to a terrace atom than to the adatom, but still has a bond to both. The surface has reduced one CO or more, by their Bader charges. With 3 CO, a CO is bound side-on, by its O too. By a learned potential, the surface with 3 CO on its W atom is metastable by about 1.6 eV.", "r²SCAN+rVV10": 7.84, "rev-vdW-DF2": 7.3, "RPBE": 5.26}], "agreement": {"margin": 0.03, "rev-vdW-DF2 against r²SCAN+rVV10": {"on_each_member's_sign": {"agree": 4, "disagree": 0}, "on_each_pair's_order": {"agree": 6, "disagree": 0}, "mean_difference": -0.465, "mean_absolute_difference_as_percent_of_the_mean_size": 8.4, "mean_absolute_difference_in_changes_between_members_as_percent_of_their_mean_size": 4.0}, "RPBE against r²SCAN+rVV10": {"on_each_member's_sign": {"agree": 4, "disagree": 0}, "on_each_pair's_order": {"agree": 6, "disagree": 0}, "mean_difference": -2.31, "mean_absolute_difference_as_percent_of_the_mean_size": 41.7, "mean_absolute_difference_in_changes_between_members_as_percent_of_their_mean_size": 18.1}}}, {"quantity": "the energy of the whole removal from this site, in eV", "methods_and_checks": ["A model of a step in thermal atomic layer etching. Materials and reagents are varied systematically, so this pair needn't be a known or workable etch. Each value is the energy of its equation's right side less the left, so a large positive one is a very unfavourable step. What isn't in square brackets is a gas. Each gas is the one written molecule, though some would condense or form dimers, as those of Al and Ga do strongly. Plane-wave PAW DFT, with no zero-point terms. Learned potentials proposed the structures, r²SCAN+rVV10 converged them, and any other method is a single point on those. RPBE has no dispersion term, so can put a state that dispersion binds, as it does a large adsorbed molecule, far too high. This sort of step hasn't been checked against measurements on surfaces."], "members": [{"member": "Co(0001) with an adatom", "note": "[surface] + 3 CO → [flat surface] + Co(CO)₃. No carbonyl was checked against measurements, and these methods may all bind CO far too strongly. The hybrids bind two CO to gaseous CoCl₂, NiCl₂ and CuCl 24 to 59% more weakly than r²SCAN+rVV10 does.", "r²SCAN+rVV10": -1.42, "rev-vdW-DF2": -1.72, "RPBE": -1.58}, {"member": "Mo(110) with an adatom", "note": "[surface] + 3 CO → [flat surface] + Mo(CO)₃. No carbonyl was checked against measurements, and these methods may all bind CO far too strongly. The hybrids bind two CO to gaseous CoCl₂, NiCl₂ and CuCl 24 to 59% more weakly than r²SCAN+rVV10 does.", "r²SCAN+rVV10": -0.72, "rev-vdW-DF2": -0.63, "RPBE": -0.81}, {"member": "Ni(111) with an adatom", "note": "[surface] + 3 CO → [flat surface] + Ni(CO)₃. No carbonyl was checked against measurements, and these methods may all bind CO far too strongly. The hybrids bind two CO to gaseous CoCl₂, NiCl₂ and CuCl 24 to 59% more weakly than r²SCAN+rVV10 does. Its own record lists a doubt.", "r²SCAN+rVV10": -2.76, "rev-vdW-DF2": -2.66, "RPBE": -2.59}, {"member": "Ru(0001) with an adatom", "note": "[surface] + 3 CO → [flat surface] + Ru(CO)₃. No carbonyl was checked against measurements, and these methods may all bind CO far too strongly. The hybrids bind two CO to gaseous CoCl₂, NiCl₂ and CuCl 24 to 59% more weakly than r²SCAN+rVV10 does. Its own record lists a doubt.", "r²SCAN+rVV10": -1.77, "rev-vdW-DF2": -1.75, "RPBE": -1.94}, {"member": "W(110) with an adatom", "note": "[surface] + 3 CO → [flat surface] + W(CO)₃. No carbonyl was checked against measurements, and these methods may all bind CO far too strongly. The hybrids bind two CO to gaseous CoCl₂, NiCl₂ and CuCl 24 to 59% more weakly than r²SCAN+rVV10 does.", "r²SCAN+rVV10": 0.17, "rev-vdW-DF2": 0.25, "RPBE": 0.09}], "agreement": {"margin": 0.03, "rev-vdW-DF2 against r²SCAN+rVV10": {"on_each_member's_sign": {"agree": 5, "disagree": 0}, "on_each_pair's_order": {"agree": 9, "disagree": 0, "too_close_to_tell": 1}, "mean_difference": -0.002, "mean_absolute_difference_as_percent_of_the_mean_size": 8.6, "mean_absolute_difference_in_changes_between_members_as_percent_of_their_mean_size": 12.6}, "RPBE against r²SCAN+rVV10": {"on_each_member's_sign": {"agree": 5, "disagree": 0}, "on_each_pair's_order": {"agree": 10, "disagree": 0}, "mean_difference": -0.066, "mean_absolute_difference_as_percent_of_the_mean_size": 9.8, "mean_absolute_difference_in_changes_between_members_as_percent_of_their_mean_size": 11.0}}}, {"quantity": "the energy of the whole removal from the bulk crystal, in eV", "methods_and_checks": ["A model of a step in thermal atomic layer etching. Materials and reagents are varied systematically, so this pair needn't be a known or workable etch. Each value is the energy of its equation's right side less the left, so a large positive one is a very unfavourable step. What isn't in square brackets is a gas. Each gas is the one written molecule, though some would condense or form dimers, as those of Al and Ga do strongly. Plane-wave PAW DFT, with no zero-point terms. Learned potentials proposed the structures, r²SCAN+rVV10 converged them, and any other method is a single point on those. RPBE has no dispersion term, so can put a state that dispersion binds, as it does a large adsorbed molecule, far too high. This sort of step hasn't been checked against measurements on surfaces."], "members": [{"member": "Co(0001) with an adatom", "note": "[Co's share of the crystal] + 3 CO → Co(CO)₃. No carbonyl was checked against measurements, and these methods may all bind CO far too strongly. The hybrids bind two CO to gaseous CoCl₂, NiCl₂ and CuCl 24 to 59% more weakly than r²SCAN+rVV10 does. It doesn't depend on the face.", "r²SCAN+rVV10": -0.56, "rev-vdW-DF2": -0.65, "RPBE": -0.74}, {"member": "Mo(110) with an adatom", "note": "[Mo's share of the crystal] + 3 CO → Mo(CO)₃. No carbonyl was checked against measurements, and these methods may all bind CO far too strongly. The hybrids bind two CO to gaseous CoCl₂, NiCl₂ and CuCl 24 to 59% more weakly than r²SCAN+rVV10 does. It doesn't depend on the face.", "r²SCAN+rVV10": 0.22, "rev-vdW-DF2": 0.25, "RPBE": -0.04}, {"member": "Ni(111) with an adatom", "note": "[Ni's share of the crystal] + 3 CO → Ni(CO)₃. No carbonyl was checked against measurements, and these methods may all bind CO far too strongly. The hybrids bind two CO to gaseous CoCl₂, NiCl₂ and CuCl 24 to 59% more weakly than r²SCAN+rVV10 does. It doesn't depend on the face. Its own record lists a doubt.", "r²SCAN+rVV10": -1.45, "rev-vdW-DF2": -1.52, "RPBE": -1.59}, {"member": "Ru(0001) with an adatom", "note": "[Ru's share of the crystal] + 3 CO → Ru(CO)₃. No carbonyl was checked against measurements, and these methods may all bind CO far too strongly. The hybrids bind two CO to gaseous CoCl₂, NiCl₂ and CuCl 24 to 59% more weakly than r²SCAN+rVV10 does. It doesn't depend on the face. Its own record lists a doubt.", "r²SCAN+rVV10": -0.04, "rev-vdW-DF2": -0.02, "RPBE": -0.35}, {"member": "W(110) with an adatom", "note": "[W's share of the crystal] + 3 CO → W(CO)₃. No carbonyl was checked against measurements, and these methods may all bind CO far too strongly. The hybrids bind two CO to gaseous CoCl₂, NiCl₂ and CuCl 24 to 59% more weakly than r²SCAN+rVV10 does. It doesn't depend on the face.", "r²SCAN+rVV10": 1.36, "rev-vdW-DF2": 1.24, "RPBE": 1.02}], "agreement": {"margin": 0.03, "rev-vdW-DF2 against r²SCAN+rVV10": {"on_each_member's_sign": {"agree": 4, "disagree": 0, "too_close_to_tell": 1}, "on_each_pair's_order": {"agree": 10, "disagree": 0}, "mean_difference": -0.046, "mean_absolute_difference_as_percent_of_the_mean_size": 9.1, "mean_absolute_difference_in_changes_between_members_as_percent_of_their_mean_size": 6.4}, "RPBE against r²SCAN+rVV10": {"on_each_member's_sign": {"agree": 4, "disagree": 1}, "on_each_pair's_order": {"agree": 10, "disagree": 0}, "mean_difference": -0.246, "mean_absolute_difference_as_percent_of_the_mean_size": 33.9, "mean_absolute_difference_in_changes_between_members_as_percent_of_their_mean_size": 8.3}}}]}